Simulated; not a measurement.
{"property": "how strain changes a point defect's energies", "host": "silicon", "formula": "Si", "defect": "Sb on a site of Si paired with an interstitial F", "symbol": "Sb_Si–F_i", "method": "Plane-wave PAW DFT, in a supercell of 256 sites with one k-point away from Γ, Gaussian smearing of 0.01 eV and no symmetry, at 0 K and without vibrations, dispersion or spin–orbit coupling. Each charge starts from its own lowest site, structure and spin, which a search of many sites, rebonded shapes and random moves had found in r²SCAN and HSE06, without strain and with an older build. HSE06 relaxed the atoms to 0.005 eV/Å without strain, and to 0.01 at each strain of the series. DD-r²SCAN and r²SCAN each moved the atoms again, without strain. Each method has its own lattice and elastic constants, and its cutoff's middle is 510 eV in HSE06, 570 eV in DD-r²SCAN and 570 eV in r²SCAN. DD-r²SCAN is a dielectric-dependent global hybrid on r²SCAN, whose 8.5% of exact exchange is the inverse of r²SCAN's optical permittivity. G₀W₀ gives only the slope of the host's gap, on r²SCAN's orbitals and lattice and among 6×6×6 k-points, and warned that its gap or screening isn't converged. Each relaxed cell was searched for lower electronic states. A strained one starts from the unstrained structure and magnetic order, so another form may come lower under strain. Dipoles come from the stress less the perfect supercell's, averaged over the defect's own symmetry. Charged formation energies have Kumagai and Oba's correction, with r²SCAN's static permittivity and its slope in the strain. Their dipoles take the band edge's own slope, in place of the program's estimated offset.", "known_error": "Against measurements, and as a share of their mean size, HSE06 missed the volumes of 12 dopants in Si, Ge, GaAs and diamond by 20% on average, the pressure shifts of 16 levels in Si, Ge, GaAs and InP by 19%, and the traceless dipoles of 6 defects in Si and diamond by 26%, with every clear sign right. Most of those levels' shifts are largely the band's own. No other host was checked, and so no oxide or nitride.", "definitions": "Strain and stress are positive in tension. The conventional cell's a lies along x and its b in the plane of x and y, and tensors are listed as xx, yy, zz, yz, xz and xy. The elastic dipole is minus the formation energy's slope in the strain, with the atoms' chemical potentials fixed. The relaxation volume is that energy's slope in the pressure, where 1 Å³ is 6.24 meV/GPa. It's the crystal's change of volume at a fixed number of sites. An atom's listed neighbours are only its nearest, and may leave out bonds that are over about a tenth longer. A charged defect's values depend on where its electrons go, and have the Fermi level tied to the valence band's top unless they name the conduction band. Where a strain splits either edge, dipoles and slopes take its mean, while the series takes the highest valence state and the lowest conduction one. Under biaxial strain the crystal is a film on the named plane with a free face, and under uniaxial stress a bar along the named direction with free sides, both by linear elasticity. Slopes are for the printed orientation under each equivalent plane or direction. The series takes at each sign the one that lowers the energy most, as if the defect could turn. Each charge is oriented and turned by itself, so the difference of two charges' printed slopes needn't be a level's.", "notes": ["At the charge +2: In the search this pair lay above its separated parts at every Fermi level, so it isn't bound, and would last only while they can't move."], "host_crystal": {"space_group": "Fd-3m", "a_b_c_Å": {"HSE06": [5.439, 5.439, 5.439], "DD-r²SCAN": [5.438, 5.438, 5.438], "r²SCAN": [5.444, 5.444, 5.444]}, "volume_per_atom_Å3": {"HSE06": 20.11, "DD-r²SCAN": 20.1, "r²SCAN": 20.17}, "bulk_modulus_GPa": {"HSE06": 98, "DD-r²SCAN": 99, "r²SCAN": 97}, "elastic_constants_in_HSE06_GPa": {"C11": 169, "C12": 63, "C44": 81}, "band_gap_eV": {"HSE06": 1.14, "DD-r²SCAN": 1.13, "r²SCAN": 0.77}, "gap_under_pressure_meV_per_GPa": {"HSE06": -17.8, "DD-r²SCAN": -17.0, "r²SCAN": -17.7, "G₀W₀": -15.4}, "dipole_to_add_per_unit_charge_for_the_conduction_band_in_HSE06_eV": [-1.7, -1.7, -1.7, 0.0, 0.0, 0.0]}, "states": [{"charge": 2, "net_spin_μB": 0, "structure_in_HSE06": {"point_group_within_0.04_Å": "m", "in_words": "One F lies between the sites, with 2 Si at 1.73 to 1.77 Å. One Sb has 4 Si at 2.54 to 2.56 Å, and lies 0.16 Å from a site of Si, which in the perfect crystal has 4 neighbours at a mean 2.35 Å. The host's other largest moves are Si by 0.59 Å, Si by 0.58 Å and Si by 0.31 Å.", "nearest_atoms_Å": ["Sb 1.08 -1.08 0.36", "F -1.08 1.08 -0.36", "Si -0.16 0.15 -1.48", "Si -2.09 2.09 0.69", "Si 2.52 -2.52 -1.16", "Si -0.52 -2.45 1.82", "Si 2.44 0.51 1.82"]}, "Bader_charges_and_volumes_in_HSE06": "F -0.99 e and 13.2 Å³; Sb -0.45 e and 30.7 Å³", "elastic_dipole_eV": {"HSE06": [15.5, 15.5, 15.9, 4.1, -4.1, -4.0], "DD-r²SCAN": [15.6, 15.6, 16.0, 4.2, -4.2, -4.0], "r²SCAN": [15.5, 15.5, 15.9, 4.1, -4.1, -4.0]}, "relaxation_volume_Å3": {"HSE06": 25.6, "DD-r²SCAN": 25.5, "r²SCAN": 25.8}, "relaxation_volume_with_the_Fermi_level_at_the_conduction_band_Å3": {"HSE06": 19.9, "DD-r²SCAN": 20.0, "r²SCAN": 20.2}, "slopes_of_the_formation_energy": {"meV_per_%_of_biaxial_strain": {"(0 0 1)": {"HSE06": -192, "DD-r²SCAN": -194, "r²SCAN": -193}, "(0 1 0), (1 0 0)": {"HSE06": -199, "DD-r²SCAN": -202, "r²SCAN": -200}}, "meV_per_%_of_strain_under_uniaxial_stress": {"[1 1 0]": {"HSE06": -47, "DD-r²SCAN": -48, "r²SCAN": -48}, "[1 -1 0]": {"HSE06": -132, "DD-r²SCAN": -134, "r²SCAN": -132}, "[1 0 -1], [0 1 1]": {"HSE06": -137, "DD-r²SCAN": -139, "r²SCAN": -138}, "[1 0 1], [0 1 -1]": {"HSE06": -49, "DD-r²SCAN": -50, "r²SCAN": -50}}}}, {"charge": 0, "net_spin_μB": 0, "structure_in_HSE06": {"point_group_within_0.04_Å": "3m", "in_words": "One F lies between the sites, with 1 Si at 1.75 Å. One Sb has 3 Si at 2.56 Å and 1 Si at 2.71 Å, and lies on a site of Si, which in the perfect crystal has 4 neighbours at a mean 2.35 Å. The host's other largest moves are Si by 0.49 Å.", "nearest_atoms_Å": ["F -1.29 -1.29 1.29", "Sb 1.29 1.29 -1.29", "Si -0.28 -0.28 0.28", "Si -0.07 2.82 -2.82", "Si 2.82 -0.07 -2.82", "Si 2.82 2.82 0.07"]}, "Bader_charges_and_volumes_in_HSE06": "F -0.95 e and 10.2 Å³; Sb -0.35 e and 30.7 Å³", "elastic_dipole_eV": {"HSE06": [11.5, 11.5, 11.5, 0.1, 0.1, -0.1], "DD-r²SCAN": [11.8, 11.8, 11.8, 0.1, 0.1, -0.1], "r²SCAN": [11.7, 11.7, 11.7, 0.1, 0.1, -0.1]}, "relaxation_volume_Å3": {"HSE06": 18.8, "DD-r²SCAN": 19.2, "r²SCAN": 19.4}, "slopes_of_the_formation_energy": {"meV_per_%_of_biaxial_strain": {"(0 0 1), (0 1 0), (1 0 0)": {"HSE06": -145, "DD-r²SCAN": -150, "r²SCAN": -149}}, "meV_per_%_of_strain_under_uniaxial_stress": {"[1 1 0], [1 0 -1], [0 1 -1]": {"HSE06": -66, "DD-r²SCAN": -69, "r²SCAN": -68}, "[1 -1 0], [0 1 1], [1 0 1]": {"HSE06": -69, "DD-r²SCAN": -72, "r²SCAN": -71}}}}], "levels": [{"transition": "(+2/0)", "notes": ["In r²SCAN it lies outside the gap."], "above_the_valence_band_eV": {"HSE06": 0.2, "DD-r²SCAN": 0.15, "r²SCAN": -0.04}, "growth_of_its_distance_from_the_valence_band_meV_per_GPa": {"HSE06": -21, "DD-r²SCAN": -20, "r²SCAN": -20}, "growth_of_its_distance_from_the_conduction_band_meV_per_GPa": {"HSE06": 3, "DD-r²SCAN": 3, "r²SCAN": 2}}], "agreement_of_the_methods": "Each of the defect's volumes and slopes has 3 methods. Of the 13 that aren't close to zero, they agree on every sign, and their range is a median 2% of the largest size. They agree on the order of the charges' volumes.", "series_in_HSE06": {"hydrostatic_pressure": {"volume_change_%": [-1.5, 0.0, 1.5], "pressure_GPa": [1.52, 0.0, -1.42], "band_gap_eV": [1.109, 1.136, 1.162], "charge_+2": {"change_in_formation_energy_meV": [238, 0, -231], "the_same_at_the_conduction_band_meV": [184, 0, -179], "mean_distance_from_F_to_its_2_nearest_Si_Å": [1.743, 1.747, 1.752], "mean_distance_from_Sb_to_its_4_nearest_Si_Å": [2.539, 2.55, 2.561]}, "charge_0": {"change_in_formation_energy_meV": [176, 0, -170], "mean_distance_from_F_to_its_1_nearest_Si_Å": [1.75, 1.748, 1.745], "mean_distance_from_Sb_to_its_4_nearest_Si_Å": [2.581, 2.595, 2.609]}, "(+2/0)_above_the_valence_band_eV": [0.171, 0.203, 0.233]}, "biaxial_strain_on_(0 0 1)_unless_another_is_named": {"strain_%": [-2.0, -1.0, 0.0, 1.0, 2.0], "stress_GPa": [-3.92, -1.9, 0.0, 1.8, 3.49], "volume_change_per_unit_strain": 1.26, "band_gap_eV": [0.89, 1.015, 1.136, 0.965, 0.8], "rise_of_the_valence_top_beyond_its_mean_slope_meV": [97, 46, 0, 86, 169], "what_spin–orbit_coupling_would_add_to_that_rise_meV": [0, 0, 0, -14, -15], "charge_+2": {"plane": ["(0 0 1)", "(0 0 1)", null, "(0 1 0)", "(0 1 0)"], "change_in_formation_energy_meV": [575, 283, 0, -28, -61], "the_same_at_the_conduction_band_meV": [83, 41, 0, -370, -733], "mean_distance_from_F_to_its_2_nearest_Si_Å": [1.743, 1.745, 1.747, 1.751, 1.755], "mean_distance_from_Sb_to_its_4_nearest_Si_Å": [2.533, 2.541, 2.55, 2.56, 2.57]}, "charge_0": {"change_in_formation_energy_meV": [297, 147, 0, -143, -283], "mean_distance_from_F_to_its_1_nearest_Si_Å": [1.752, 1.75, 1.748, 1.746, 1.743], "mean_distance_from_Sb_to_its_4_nearest_Si_Å": [2.572, 2.583, 2.595, 2.607, 2.619]}, "(+2/0)_above_the_valence_band_eV": [0.064, 0.135, 0.203, 0.145, 0.092]}, "uniaxial_stress_along_[1 1 0]_unless_another_is_named": {"strain_%": [-1.0, 0.0, 1.0], "stress_GPa": [-1.76, 0.0, 1.7], "volume_change_per_unit_strain": 0.59, "band_gap_eV": [1.027, 1.136, 1.048], "rise_of_the_valence_top_beyond_its_mean_slope_meV": [74, 0, 40], "what_spin–orbit_coupling_would_add_to_that_rise_meV": [-13, 0, -5], "charge_+2": {"direction": ["[1 1 0]", null, "[1 0 -1]"], "change_in_formation_energy_meV": [195, 0, -58], "the_same_at_the_conduction_band_meV": [-23, 0, -234], "mean_distance_from_F_to_its_2_nearest_Si_Å": [1.748, 1.747, 1.751], "mean_distance_from_Sb_to_its_4_nearest_Si_Å": [2.545, 2.55, 2.555]}, "charge_0": {"direction": ["[1 1 0]", null, "[1 -1 0]"], "change_in_formation_energy_meV": [66, 0, -70], "mean_distance_from_F_to_its_1_nearest_Si_Å": [1.749, 1.748, 1.746], "mean_distance_from_Sb_to_its_4_nearest_Si_Å": [2.588, 2.595, 2.599]}, "(+2/0)_above_the_valence_band_eV": [0.138, 0.203, 0.197]}}, "run_times": ["HSE06 relaxation and search for lower states of the perfect supercell, in the DFT code (256 atoms): 48 s on one H200.", "HSE06 relaxation and search for lower states, in the DFT code, 2 runs (257 atoms): 55 to 56 s each on one H100.", "HSE06 relaxations and searches for lower states under strain of the perfect supercell, in the DFT code, 6 runs (256 atoms): 78 to 147 s each on one H200.", "HSE06 relaxations and searches for lower states under strain, in the DFT code, 2 runs (257 atoms): 369 to 389 s each on one H100.", "DD-r²SCAN relaxation and search for lower states of the perfect supercell, in the DFT code (256 atoms): 62 s on one H200.", "DD-r²SCAN relaxation and search for lower states, in the DFT code, 2 runs (257 atoms): 76 to 90 s each on one H100.", "r²SCAN relaxation and search for lower states of the perfect supercell, in the DFT code (256 atoms): 229 s on 16 vCPUs (AMD EPYC).", "r²SCAN relaxation and search for lower states, in the DFT code, 2 runs (257 atoms): 291 to 687 s each on 16 vCPUs (AMD EPYC, Intel Xeon)."]}